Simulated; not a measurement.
{"formula": "LaRhAl4Ge2", "space_group": "P4/mmm", "property": "orbital make-up of the electronic states", "method": {"name": "r²SCAN, with Löwdin's projections of the states", "program": "our DFT code", "known_error": "In our tests on 61 crystals, our DFT code and VASP agreed within 0.05 eV on a centre and 1 point on a share nine times in ten, but another choice of orbitals often changes a share by 10 to 60% of itself, and typically moves a centre by 0.1 eV, or by 0.3 for an early metal's d and 0.7 for a metal's p."}, "notes": ["Our DFT code projects the states on free atoms' orbitals, made orthogonal by Löwdin's method, and our own script averages over energy, so counts and shares are approximate.", "A shell's centre is the mean energy of the middle 80% of its filled states, over all its element's atoms, and its marks are the means around their 10% and 90% points. Its count includes its share of the bonds, so a formally empty shell has one too.", "Energies are from the Fermi level, and states are counted down to −12 eV, or −17 for La 5d, Al 3p, Ge 4s and Ge 4p. A shell may have gaps between its marks, so its centre is a mean and needn't be a level. Weight in a distant band can pull a mark far out, and the centre too.", "Densities of states are of both spins, and are converged to about 5%, except beside narrow peaks and in dips. Those at the Fermi level are averaged over about 0.1 eV, so beside a steep edge they take in its tail.", "The rest of the states lies in shells that aren't named, such as most elements' outer s, or in no orbital, as between the atoms. Most metals' empty p shells aren't projected on, so their neighbours' counts and shares take in part of that weight.", "The d shell of La is wide enough to take in part of the neighbours' states, so its weight in the filled states and at the Fermi level can be too high.", "The f shell of La is empty in the free atom, so its count is mixed in from other states, and its weight in the filled states and at the Fermi level depends much on the projection."], "structure": {"cell": {"a": 4.279, "c": 8.174}, "sites": [["La", "1a", 0, 0, 0], ["Rh", "1b", 0, 0, 0.5], ["Al", "4i", 0, 0.5, 0.3382], ["Ge", "2h", 0.5, 0.5, 0.1488]], "relaxed_in": "r²SCAN", "starting_structure": "a guess, made by putting other elements into another crystal's structure, and relaxing or resizing it with learned potentials"}, "values": {"filled_shells": {"La 5d": {"electrons_per_atom": 2.2, "centre_eV": -3.12, "lower_mark_eV": -8.5, "upper_mark_eV": -0.7}, "La 4f": {"electrons_per_atom": 0.2, "centre_eV": -1.48, "lower_mark_eV": -5.0, "upper_mark_eV": -0.1}, "Rh 4d": {"electrons_per_atom": 8.5, "centre_eV": -3.5, "lower_mark_eV": -5.2, "upper_mark_eV": -2.1}, "Al 3p": {"electrons_per_atom": 2.0, "centre_eV": -4.06, "lower_mark_eV": -9.0, "upper_mark_eV": -0.9}, "Ge 4s": {"electrons_per_atom": 1.2, "centre_eV": -9.43, "lower_mark_eV": -11.4, "upper_mark_eV": -3.8}, "Ge 4p": {"electrons_per_atom": 2.9, "centre_eV": -3.86, "lower_mark_eV": -7.4, "upper_mark_eV": -1.4}}, "states_at_the_fermi_level_per_eV_per_atom": 0.28, "mean_states_per_eV_per_atom_in_ranges_from_the_fermi_level": {"−1.5 to 0 eV": 0.28, "−0.3 to 0 eV": 0.31, "0 to 0.3 eV": 0.18, "0 to 1.5 eV": 0.46}, "shares_at_the_fermi_level_percent": {"Al 3p": 35, "La 5d": 17, "Ge 4p": 17, "La 4f": 9, "Rh 4d": 3, "Ge 4s": 2, "the rest": 18}, "states_at_the_fermi_level_per_eV_per_atom_of_its_element": {"La 5d": 0.39, "La 4f": 0.19, "Rh 4d": 0.067, "Al 3p": 0.19, "Ge 4s": 0.019, "Ge 4p": 0.19}}, "ground_state": {"method": "r²SCAN", "program": "our DFT code", "energy_above_hull_meV_per_atom": 0, "magnetic_order": "none"}, "notes_on_the_results": {"notes": ["Within 1.5 eV of the Fermi level the density of states, per eV and atom and averaged over about 0.1 eV, is highest (0.99) at the upper end of that range. Within 1.5 eV of the Fermi level it is lowest (0.17) at +0.20 eV."]}, "run_times": {"this_property": ["Our DFT code, r²SCAN single point with density of states (8 atoms, 320 k-points, 1,800-point k-mesh for the density of states): 27 s on 4 vCPUs (AMD EPYC)."]}}